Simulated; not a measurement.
{"subject": "a clean grain boundary", "material": "IrAl (CsCl type)", "boundary": "Σ29 (423)[11-2] symmetric tilt boundary", "method": "Plane-wave PAW DFT in our DFT code, at 0 K, without vibrations or spin–orbit coupling. The cell is a periodic bicrystal of 88 atoms, with two equivalent boundaries about 13 Å apart. r²SCAN relaxed its atoms (to 0.01 eV/Å, from a shaken start in place of the program's test for saddles) and its third vector, with the other two held at r²SCAN's bulk lattice. The boundary's energy is the bicrystal's excess over the perfect crystal, on the same k-points in the plane. The work of separation is the energy to part one boundary into two faces in the same repeat, so it has no plastic work and no larger reconstruction. The faces are as the cut leaves them, and may keep part of the boundary. r²SCAN relaxed the faces on a coarser mesh, and their energy is on the bicrystal's. The values in PBEsol and RPBE are single points on r²SCAN's structures, scaled evenly to each method's own bulk volume. The bicrystal's mesh has 66 k-points, a Gaussian smearing of 0.15 eV is extrapolated to none, and the smooth cutoff's middle is 570 eV in r²SCAN, 450 eV in PBEsol and 450 eV in RPBE. The search for lower electronic states was on for these energies.", "search": "Potentials only proposed the structures. 326 trials, many with annealing, varied the grains' slide and the boundary's number of atoms, in repeats of up to 2 coincidence cells, at the crystal's own composition. Most ran on the learned potential NEP89, and the learned potential PET-MAD ranked the best. The first two searches, which were independent, ended on the same energy. r²SCAN relaxed 4 candidates, and this is the lowest that ended soundly, or the simplest within 0.003 J/m² plus 0.7% of it. The cut is the weakest that the potential found among 88 flat and wavy ones, with the two weakest compared in r²SCAN.", "lab_check": "Our energies of conducting compounds' boundaries have no lab check, as we found no usable measurement.", "our_tests": "These are of samples from all our crystals. Of 62 boundaries searched again, about three times as long and from other seeds, 4 fell by 3 to 5% in energy and no other by over 1%. In 30, grains 1.7 times as thick changed the energy by 1.3% on average (at most 6.5%), and the excess volume by 0.03 Å (10% of its mean). Relaxing 13 again, with no symmetry and the program's own tolerances and test for saddles, left 12 within 0.5%, while one grain of the other transformed. On six, VASP's r²SCAN was within 3% of our DFT code's in the work of separation, and in the energy within 4%, or 0.003 J/m² for a twin of 0.02.", "doubts": ["Its work of separation is an upper bound, as a larger repeat or a further search may find a weaker cut."], "geometry": {"relation": "The upper grain is the lower one turned by 180° about the boundary's normal.", "disorientation_deg": 46.4, "lower_grain's_directions": {"x": "[11-2]", "y": "[-7 11 2]"}, "r²SCAN_lattice_constants_A": [2.994, 2.994, 2.994], "in_series": ["symmetric tilt about [11-2], at 149.6° (the tilt angle, which is 0° on (1-10))"]}, "boundary_energy_J_m2": {"r²SCAN": 1.568, "PBEsol": 1.499, "RPBE": 1.314}, "work_of_separation_J_m2": {"r²SCAN": 3.37, "PBEsol": 3.58, "RPBE": 2.77}, "agreement": "The methods agree on the sign of the boundary's energy, and span 16% of r²SCAN's value. The methods agree on the sign of the work of separation, and span 24% of r²SCAN's value.", "r²SCAN_form": {"about": "A bond joins unlike atoms within 3.24 Å, so any between like atoms go uncounted. An atom is disturbed if its nearest shells, of twelve or more atoms, lie, as a root mean square, over a tenth of the shortest bond from their places in either grain. A hole's radius is the distance from its middle to the nearest nucleus. Counts are for one boundary.", "excess_volume_A3_per_A2": 0.46, "repeat_in_coincidence_cells": 1, "repeat's_area_A2": 48.3, "the_boundary's_plane_is": "no mirror or glide plane", "disturbed_atoms_per_nm2": 37.3, "net_bonds_missing_per_nm2": 14.5, "bonds_cut_in_separation_per_nm2": 22.8, "shortest_distances_A": {"bicrystal": {"Al–Al": 2.7, "Al–Ir": 2.38, "Ir–Ir": 2.57}, "bulk": {"Al–Al": 2.99, "Al–Ir": 2.59, "Ir–Ir": 2.99}}, "roomiest_hole's_radius_A": {"bicrystal": 2.08, "bulk": 1.67}}, "r²SCAN_sites": {"about": "The 12 most disturbed of the boundary's unlike sites, and then the bulk's.", "columns": ["element", "height_over_the_boundary_A", "in_each_repeat", "bonds", "shortest_bond_A", "mean_bond_A", "voronoi_volume_A3", "bader_charge_e"], "rows": [["Al", 0.23, 1, 6, 2.38, 2.57, 14.4, 2.17], ["Al", 0.29, 1, 8, 2.61, 2.72, 15.7, 2.16], ["Ir", 0.32, 1, 7, 2.54, 2.61, 14.4, -2.37], ["Al", 0.53, 1, 8, 2.61, 2.8, 17.3, 2.08], ["Ir", 0.76, 1, 8, 2.53, 2.69, 15.2, -2.71], ["Ir", -0.99, 1, 7, 2.45, 2.63, 13.9, -2.15], ["Ir", 1.55, 1, 7, 2.48, 2.61, 13.7, -2.35], ["Ir", -1.12, 1, 7, 2.54, 2.63, 15.0, -2.26], ["Al", -0.98, 1, 7, 2.6, 2.65, 14.4, 2.18], ["Al", -1.66, 1, 6, 2.52, 2.57, 15.1, 2.17], ["Ir", 1.87, 1, 7, 2.54, 2.61, 14.3, -2.14], ["Al", 1.7, 1, 7, 2.53, 2.58, 13.7, 2.24], ["Ir", "bulk", null, 8, 2.59, 2.59, 13.4, -2.33], ["Al", "bulk", null, 8, 2.59, 2.59, 13.4, 2.33]]}, "r²SCAN_other_forms": [{"repeat_in_coincidence_cells": 1, "boundary_energy_J_m2": 1.601, "excess_volume_A3_per_A2": 0.43}, {"repeat_in_coincidence_cells": 2, "boundary_energy_J_m2": 1.672, "excess_volume_A3_per_A2": 0.45}], "r²SCAN_structure": {"about": "The relaxed bicrystal, in Cartesian Å. One boundary lies at z = 12.69, and the other at about 0.", "cell": [[7.333, 0.0, 0.0], [1.222, 6.581, 0.0], [0.0, 0.0, 25.388]], "atoms": ["Al 7.54 4.85 0.23", "Al 3.69 2.81 0.29", "Ir 5.02 0.52 0.32", "Al 0.26 0.95 0.53", "Ir 2.75 5.20 0.76", "Ir 6.31 3.00 1.55", "Al 5.09 5.29 1.70", "Ir 2.61 1.05 1.87", "Al 1.44 3.29 2.14", "Ir 7.51 5.56 2.56", "Al 5.04 1.22 2.77", "Ir 3.83 3.51 3.04", "Al 2.62 5.80 3.24", "Ir 7.51 1.45 3.63", "Al 6.30 3.74 3.92", "Ir 5.06 6.00 4.18", "Al 2.60 1.68 4.36", "Ir 1.41 3.97 4.71", "Al 7.52 6.24 5.02", "Ir 5.04 1.91 5.27", "Al 3.84 4.17 5.52", "Ir 2.64 6.44 5.80", "Al 7.51 2.12 6.07", "Ir 6.28 4.39 6.39", "Al 3.86 0.09 6.67", "Ir 2.62 2.36 6.90", "Al 1.38 4.63 7.22", "Ir 6.29 0.32 7.48", "Al 5.08 2.57 7.79", "Ir 3.86 4.85 8.01", "Al 1.40 0.52 8.26", "Ir 7.49 2.79 8.56", "Al 6.30 5.08 8.96", "Ir 3.91 0.74 9.15", "Al 2.62 3.01 9.35", "Ir 1.39 5.32 9.64", "Ir 5.06 3.22 10.28", "Al 6.30 0.94 10.31", "Al 3.83 5.52 10.55", "Ir 1.43 1.21 10.64", "Al 7.46 3.51 11.03", "Ir 6.24 5.68 11.58", "Ir 2.55 3.68 11.70", "Al 3.80 1.39 11.72", "Al 1.02 1.73 12.92", "Al 4.86 3.77 12.98", "Ir 3.54 6.06 13.01", "Al 8.30 5.63 13.23", "Ir 5.81 1.38 13.45", "Ir 2.25 3.58 14.25", "Al 3.47 1.29 14.39", "Ir 5.95 5.53 14.57", "Al 7.12 3.30 14.83", "Ir 1.04 1.02 15.26", "Al 3.51 5.37 15.47", "Ir 4.72 3.07 15.73", "Al 5.93 0.78 15.93", "Ir 1.05 5.13 16.32", "Al 2.26 2.84 16.61", "Ir 3.50 0.58 16.87", "Al 5.95 4.90 17.06", "Ir 7.15 2.62 17.41", "Al 1.04 0.35 17.71", "Ir 3.51 4.67 17.96", "Al 4.71 2.41 18.21", "Ir 5.92 0.14 18.50", "Al 1.05 4.46 18.77", "Ir 2.27 2.19 19.09", "Al 4.70 6.49 19.36", "Ir 5.93 4.22 19.59", "Al 7.17 1.95 19.92", "Ir 2.26 6.26 20.17", "Al 3.48 4.01 20.48", "Ir 4.70 1.73 20.71", "Al 7.15 6.06 20.96", "Ir 1.06 3.80 21.26", "Al 2.26 1.50 21.66", "Ir 4.64 5.84 21.84", "Al 5.93 3.57 22.04", "Ir 7.16 1.27 22.34", "Ir 3.49 3.36 22.98", "Al 2.26 5.64 23.00", "Al 4.72 1.06 23.24", "Ir 7.13 5.37 23.33", "Al 1.09 3.07 23.73", "Ir 2.32 0.90 24.27", "Ir 6.00 2.90 24.39", "Al 4.75 5.19 24.41"]}, "run_times": ["search for the boundary's low forms, on the learned potential NEP89 (in LAMMPS) and the learned potential PET-MAD, 2 runs: 415 to 456 s each on 16 vCPUs (AMD EPYC).", "r²SCAN relaxation of the bulk, in our DFT code (2 atoms): 16 s on 16 vCPUs (AMD EPYC).", "r²SCAN relaxation of one form of the boundary, with single points of it and of the perfect crystal, in our DFT code, 3 runs (88 atoms): 329 to 521 s each on 16 vCPUs (AMD EPYC).", "r²SCAN relaxation of one form of the boundary, with single points of it and of the perfect crystal, in our DFT code (172 atoms): 512 s on 32 vCPUs (AMD EPYC).", "r²SCAN single points of the bicrystal and the perfect crystal, in our DFT code, 2 runs (88 atoms): 1,285 to 1,979 s each on 16 vCPUs (AMD EPYC, Intel Xeon).", "search for the weakest cut, on the learned potential PET-MAD (88 atoms): 68 s on 16 vCPUs (Intel Xeon).", "r²SCAN relaxation and single point of the cleaved cell, in our DFT code, 2 runs (88 atoms): 610 to 678 s each on 32 vCPUs (AMD EPYC).", "PBEsol relaxation of the bulk, in our DFT code (2 atoms): 14 s on 16 vCPUs (AMD EPYC).", "PBEsol single points of the bicrystal and the perfect crystal, in our DFT code (88 atoms): 638 s on 16 vCPUs (AMD EPYC).", "PBEsol single point of the cleaved cell, in our DFT code (88 atoms): 223 s on 32 vCPUs (AMD EPYC).", "RPBE relaxation of the bulk, in our DFT code (2 atoms): 12 s on 16 vCPUs (AMD EPYC).", "RPBE single points of the bicrystal and the perfect crystal, in our DFT code (88 atoms): 310 s on 16 vCPUs (Intel Xeon).", "RPBE single point of the cleaved cell, in our DFT code (88 atoms): 203 s on 32 vCPUs (AMD EPYC).", "r²SCAN single points of the bicrystal and the perfect crystal, in our DFT code (172 atoms): 1,650 s on 32 vCPUs (AMD EPYC)."]}